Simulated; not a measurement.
{"material": "amorphous Si₆₃Y₂₄La₁₃ oxynitride with 38% N", "family": "silicate, aluminate and oxynitride glasses", "design": {"Al": 0, "Mg": 0, "Sr": 0, "La": 13, "Y": 24, "Sc": 0, "Ta": 0, "Ti": 0, "nitrogen": 38}, "nominal_atomic_percent": {"Si": 24.95, "Y": 9.5, "La": 5.15, "O": 37.45, "N": 22.95}, "method": "One small cell of this glass, which a learned potential quenched from the melt. r²SCAN in the DFT code relaxed the atoms without spin, in a cell whose volume the potential had set, and HSE06 was run on the result. A gap lies between a cell's highest filled and lowest empty levels at Γ, so tail and defect states count. The formation energy is from the elements' crystals and O₂ and N₂ molecules, with no correction. The quench is many orders of magnitude faster than any real melt's, and the glass has no hydrogen or pores, so a deposited film may be denser or lighter. This composition may crystallise, unmix or lose nitrogen when it is really melted.", "check_against_measurements": "None of these values has been checked against measurements.", "atoms_in_the_cell": {"La": 4, "N": 18, "O": 31, "Si": 20, "Y": 8}, "shows_crystalline_order": false, "formation_energy_ev_per_atom": -2.524, "r2scan_gap_ev": 3.71, "hse06_gap_ev": 4.627, "relaxation": {"converged": true, "steps": 8, "energy_change_ev": -0.141, "largest_force_left_ev_per_angstrom": 0.029}, "structure_from_the_learned_potential": {"cubic_cell_side_angstrom": 10.246, "positions_angstrom": {"La": [[1.876, 4.041, 4.859], [5.759, 2.71, 9.986], [5.44, 7.127, 6.988], [7.926, 1.782, 6.099]], "N": [[5.767, 5.363, 4.541], [7.722, 4.145, 0.962], [8.387, 5.693, 5.664], [1.718, 9.399, 4.969], [7.208, 1.57, 1.873], [2.619, 2.948, 7.207], [3.077, 10.245, 9.291], [6.643, 3.943, 6.869], [8.771, 9.662, 0.866], [1.375, 0.772, 1.083], [10.202, 7.463, 7.173], [5.324, 5.441, 1.579], [4.04, 4.329, 9.37], [7.82, 3.509, 3.856], [4.116, 10.048, 3.74], [1.294, 1.966, 3.719], [4.682, 2.682, 5.313], [3.446, 0.306, 6.579]], "O": [[8.947, 8.065, 4.723], [9.277, 3.445, 7.225], [4.985, 1.582, 7.922], [3.473, 4.62, 3.439], [10.131, 0.799, 5.862], [4.138, 5.018, 6.675], [7.675, 7.849, 7.234], [8.391, 5.392, 8.498], [0.483, 9.138, 9.434], [4.01, 7.231, 3.093], [3.677, 9.156, 1.255], [0.855, 5.609, 2.868], [6.404, 0.346, 10.01], [7.373, 6.878, 0.369], [7.689, 6.127, 2.886], [2.683, 5.927, 0.893], [1.859, 5.444, 7.925], [6.947, 0.53, 4.557], [8.373, 1.839, 9.572], [1.571, 3.546, 1.318], [2.437, 7.916, 7.673], [5.297, 9.09, 8.189], [4.115, 1.582, 1.235], [10.034, 9.994, 3.321], [0.904, 8.286, 1.47], [1.648, 6.381, 5.411], [9.632, 2.569, 1.784], [4.475, 6.969, 9.687], [6.012, 8.74, 2.279], [0.209, 5.629, 0.208], [4.231, 8.189, 5.606]], "Si": [[3.867, 1.987, 6.642], [8.171, 4.655, 7.054], [7.511, 5.147, 4.225], [4.634, 5.684, 3.202], [4.26, 0.058, 8.106], [3.066, 0.483, 0.67], [3.412, 9.514, 5.177], [8.085, 3.005, 2.242], [7.839, 0.768, 0.448], [1.484, 6.771, 6.971], [0.238, 9.653, 0.806], [5.354, 4.174, 5.798], [3.139, 4.366, 7.926], [1.273, 5.176, 1.386], [4.182, 5.56, 0.25], [4.441, 8.778, 2.731], [8.818, 7.32, 6.173], [0.961, 2.164, 2.066], [7.075, 5.64, 1.406], [0.731, 0.492, 4.436]], "Y": [[1.209, 9.826, 7.343], [5.348, 1.589, 3.368], [0.744, 7.715, 3.696], [7.938, 9.455, 3.197], [5.941, 8.543, 0.057], [9.445, 3.737, 9.63], [9.159, 7.301, 9.303], [2.409, 7.928, 9.939]]}}, "structure_relaxed_by_dft": {"cubic_cell_side_angstrom": 10.246, "positions_angstrom": {"La": [[1.828, 4.067, 4.861], [5.75, 2.729, 10.025], [5.405, 7.11, 7.009], [7.856, 1.759, 6.173]], "N": [[5.768, 5.326, 4.526], [7.756, 4.149, 0.94], [8.373, 5.711, 5.661], [1.709, 9.422, 5.015], [7.183, 1.606, 1.836], [2.604, 2.92, 7.207], [3.073, 10.237, 9.295], [6.653, 3.943, 6.847], [8.776, 9.682, 0.867], [1.371, 0.759, 1.086], [10.194, 7.438, 7.186], [5.329, 5.393, 1.564], [4.05, 4.344, 9.339], [7.852, 3.512, 3.836], [4.1, 10.036, 3.753], [1.278, 1.966, 3.728], [4.713, 2.651, 5.341], [3.488, 0.296, 6.585]], "O": [[8.943, 8.092, 4.749], [9.273, 3.451, 7.19], [4.978, 1.589, 7.965], [3.451, 4.627, 3.424], [10.134, 0.819, 5.893], [4.125, 4.995, 6.643], [7.691, 7.873, 7.267], [8.389, 5.38, 8.484], [0.477, 9.122, 9.439], [4.047, 7.227, 3.083], [3.677, 9.162, 1.262], [0.827, 5.624, 2.86], [6.424, 0.338, 9.986], [7.362, 6.869, 0.348], [7.665, 6.12, 2.876], [2.689, 5.921, 0.896], [1.864, 5.429, 7.862], [6.948, 0.546, 4.543], [8.401, 1.82, 9.533], [1.557, 3.543, 1.322], [2.437, 7.918, 7.688], [5.307, 9.086, 8.189], [4.102, 1.588, 1.238], [10.049, 9.996, 3.339], [0.908, 8.298, 1.489], [1.651, 6.427, 5.393], [9.631, 2.522, 1.757], [4.472, 6.981, 9.705], [6.013, 8.774, 2.274], [0.245, 5.625, 0.18], [4.216, 8.16, 5.596]], "Si": [[3.882, 1.983, 6.659], [8.172, 4.654, 7.03], [7.516, 5.139, 4.223], [4.634, 5.662, 3.195], [4.278, 0.054, 8.125], [3.06, 0.49, 0.673], [3.407, 9.499, 5.193], [8.103, 3.002, 2.234], [7.84, 0.786, 0.44], [1.488, 6.79, 6.958], [0.238, 9.647, 0.806], [5.349, 4.166, 5.791], [3.139, 4.353, 7.899], [1.274, 5.172, 1.393], [4.182, 5.556, 0.242], [4.451, 8.778, 2.736], [8.807, 7.329, 6.184], [0.956, 2.152, 2.076], [7.089, 5.633, 1.391], [0.711, 0.511, 4.467]], "Y": [[1.235, 9.875, 7.359], [5.344, 1.589, 3.377], [0.742, 7.735, 3.724], [7.946, 9.479, 3.224], [5.954, 8.554, 0.081], [9.453, 3.728, 9.6], [9.165, 7.296, 9.269], [2.405, 7.931, 9.952]]}}, "run_times": ["a learned potential's quench at 7 K/ps in LAMMPS, 4 melts to a run, 4 runs (399 atoms): 3,018 to 4,270 s each on 4 vCPUs (AMD EPYC).", "a learned potential's quench of 6 small cells in LAMMPS (78 atoms): 240 s on 4 vCPUs (AMD EPYC).", "r²SCAN relaxation, 6 runs (78 to 81 atoms): 42 to 79 s each on 16 vCPUs (Intel Xeon).", "r²SCAN single point, 6 runs (78 to 81 atoms): 8 to 19 s each on 16 vCPUs (Intel Xeon).", "HSE06 single point, 6 runs (78 to 81 atoms): 20 to 37 s each on 16 vCPUs (Intel Xeon)."]}